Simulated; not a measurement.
{"formula": "Sr2In7Si", "space_group": "P-4m2", "property": "Bader charges", "method": {"name": "r²SCAN, with Bader's analysis of the density", "program": "our DFT code", "known_error": "In our tests on over 100 crystals, our DFT code's and VASP's mean charges of an element differed by 0.01 e in the median, and by about 0.3 e at most, in perchlorates, where our DFT code's match a calculation with all the electrons."}, "notes": ["Sites are numbered by element in the order of the structure's list, and are given only where an element's atoms differ by 0.05 e or more.", "A Bader charge is not an oxidation state: in a salt it's usually smaller, and in an alloy it also counts how the atoms share the space.", "Our own script averages the atoms' charges, and gives any maximum of the density on a bond between two like atoms of a non-metal or metalloid to those atoms.", "Electrons between the atoms, as in an electride, count as an atom's unless the density has a maximum there."], "values": {"mean_charges_e": {"Sr": 1.43, "In": -0.31, "Si": -0.71}, "charges_of_unlike_sites_e": {"In1": -0.22, "In2": -0.23, "In3": -0.29, "In4": -0.25, "In5": -0.46}, "mean_basin_volumes_Å3": {"Sr": 22.8, "In": 29.9, "Si": 28.6}}, "structure": {"cell": {"a": 4.932, "c": 11.654}, "sites": [["Sr", "2g", 0, 0.5, 0.2642], ["In", "1a", 0, 0, 0], ["In", "1b", 0.5, 0.5, 0], ["In", "1c", 0.5, 0.5, 0.5], ["In", "2g", 0, 0.5, 0.622], ["In", "2g", 0, 0.5, 0.8613], ["Si", "1d", 0, 0, 0.5]], "relaxed_in": "r²SCAN", "starting_structure": "a guess, made by putting other elements into a known structure and scaling its cell"}, "ground_state": {"method": "r²SCAN", "program": "our DFT code", "energy_above_hull_meV_per_atom": 91, "magnetic_order": "none"}, "run_times": {"this_property": ["Our DFT code, r²SCAN single point with Bader charges (10 atoms, 294 k-points): 32 s on 4 vCPUs (AMD EPYC)."]}}